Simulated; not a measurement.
{"formula": "NbTe2", "space_group": "P6_3/mmc", "property": "plasma frequency and Fermi velocity", "method": {"name": "r²SCAN+rVV10", "program": "The DFT code and BoltzTraP2 26.3.1", "known_error": "In our tests on 28 metals, its plasma frequencies missed the measured ones by 13% in the median and were mostly too high, most of all in the magnets Fe and FeSn, at 1.7 and 2.6 times the measured."}, "notes": ["BoltzTraP2 interpolated the bands from 260 irreducible k-points. The sums over the Fermi surface are at 300 K, without spin–orbit coupling. The plasma frequency is Drude's, unscreened. All electrons are taken to have one mean free path λ, which isn't calculated. Correlations that make electrons heavier are left out.", "These are the figures of the magnetic order that is given, and can change much with that order.", "The remaining notes are on the crystal's structure and ground state.", "r²SCAN+rVV10 can give a metal moments that are too large, or that the real one lacks, and can choose the wrong order."], "caution": "The crystal's structure or ground state is in some doubt; see the notes after the results.", "values": {"plasma_frequency_eV": 1.49, "rms_fermi_velocity_1e5_m_per_s": 2.77, "resistivity_times_mean_free_path_1e-16_ohm_m2": 64.8, "lowest_plasma_frequency_eV": 0.97, "highest_plasma_frequency_eV": 1.69, "resistivity_times_mean_free_path_along_best_axis_1e-16_ohm_m2": 51.5, "resistivity_times_mean_free_path_along_worst_axis_1e-16_ohm_m2": 135, "spin_polarisation_of_current_percent": -22}, "structure": {"cell": {"a": 3.702, "c": 14.075}, "sites": [["Nb", "2c", "1/3", "2/3", 0.25], ["Te", "4f", "1/3", "2/3", 0.6204]], "relaxed_in": "r²SCAN+rVV10", "starting_structure": "a guess, made by putting other elements into another crystal's structure, and relaxing or resizing it with learned potentials"}, "ground_state": {"method": "r²SCAN+rVV10", "program": "dft", "energy_above_hull_meV_per_atom": 0, "magnetic_order": "ferromagnetic", "kind_of_order_is_decided_in_this_method": false}, "notes_on_the_results": {"notes": ["The plasma frequency is 1.69 eV in the ab plane and 0.97 along c, with a root mean square of 1.49.", "The resistivity times λ is 51.5 × 10⁻¹⁶ Ω m² in the ab plane and 135 along c, with a harmonic mean of 64.8.", "The mean plasma frequency is 0.93 eV for the majority spin and 1.17 eV for the minority spin, which add in squares. In these sums the two spins have 0.11 and 0.20 states per eV and atom, with root-mean-square velocities of 2.85 and 2.72 × 10⁵ m/s. With one relaxation time, the current's spin polarisation is 22%, in favour of the minority spin.", "The remaining notes are on the crystal's structure and ground state.", "The magnetic order is undecided, since the lowest states are too close to rank with confidence."]}, "run_times": {"this_property": ["r²SCAN+rVV10 single point with band energies, 5 runs (6 atoms, 676 k-points, spin-polarised): from 11 s (bands at 63 k-points) to 16 s (bands at 260 k-points) on 16 vCPUs, summing to 65 s.", "BoltzTraP2, band interpolation and Boltzmann transport, 3 runs (6 atoms, 5 bands): from 3 s (108 irreducible k-points) to 4 s (63 irreducible k-points) on 4 vCPUs (AMD EPYC), summing to 10 s.", "Together these used 18 vCPU-minutes."]}}